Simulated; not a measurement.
{"formula": "Fr(NH3)NH2", "space_group": "Pnma", "property": "orbital make-up of the electronic states", "method": {"name": "r²SCAN, with Löwdin's projections of the states", "program": "our DFT code", "known_error": "In our tests on 61 crystals, our DFT code and VASP agreed within 0.05 eV on a centre and 1 point on a share nine times in ten, but another choice of orbitals often changes a share by 10 to 60% of itself, and typically moves a centre by 0.1 eV, or by 0.3 for an early metal's d and 0.7 for a metal's p."}, "notes": ["Our DFT code projects the states on free atoms' orbitals, made orthogonal by Löwdin's method, and our own script averages over energy, so counts and shares are approximate.", "A shell's centre is the mean energy of the middle 80% of its filled states, over all its element's atoms, and its marks are the means around their 10% and 90% points. Its count includes its share of the bonds, so a formally empty shell has one too.", "What a shell has below the lowest energy that is counted, as in the 2s bands of N, O and F, is left out, so its count can be short.", "Energies are from the valence-band top, and states are counted down to −12 eV. A shell may have gaps between its marks, so its centre is a mean and needn't be a level. Weight in a distant band can pull a mark far out, and the centre too.", "The shares of the highest filled and the lowest empty state are means over any states that are degenerate with them. Those within 0.3 eV can differ, since a flatter band nearby can outweigh that state.", "The values leave out spin–orbit coupling.", "The remaining notes are on the crystal's structure and ground state.", "Nearly all the compounds of Fr from which the hull is built are copies of like elements' compounds, so a missing competing phase is likelier than usual.", "The gap in r²SCAN is typically 20 to 30% too narrow, by our tests."], "caution": "Some of these results are doubtful; see the notes after them.", "values": {"filled_shells": {"N 2p": {"electrons_per_atom": 4.4, "centre_eV": -3.77, "lower_mark_eV": -7.5, "upper_mark_eV": -0.2}, "H 1s": {"electrons_per_atom": 0.5, "centre_eV": -6.6, "lower_mark_eV": -7.7, "upper_mark_eV": -4.0}}, "shares_within_0.3_eV_of_the_valence_band_top_percent": {"N 2p": 92, "H 1s": 2, "the rest": 6}, "shares_within_0.3_eV_of_the_conduction_band_bottom_percent": {"H 1s": 7, "N 2p": 3, "the rest": 90}, "shares_of_the_highest_filled_state_percent": {"N 2p": 95, "H 1s": 1, "the rest": 4}, "shares_of_the_lowest_empty_state_percent": {"H 1s": 6, "N 2p": 1, "the rest": 92}}, "structure": {"cell": {"a": 7.256, "b": 5.418, "c": 10.199}, "sites": [["Fr", "4c", 0.2171, 0.25, 0.072], ["N", "4c", 0.1407, 0.25, 0.3765], ["N", "4c", 0.4909, 0.25, 0.7445], ["H", "4c", 0.1253, 0.25, 0.4762], ["H", "4c", 0.131, 0.25, 0.7538], ["H", "4c", 0.2811, 0.25, 0.3662], ["H", "8d", 0.0504, 0.5955, 0.2962]], "relaxed_in": "r²SCAN", "starting_structure": "a guess, made by putting other elements into another crystal's structure, with its cell estimated from like compounds, by learned potentials and a fit to DFT's volumes"}, "ground_state": {"method": "r²SCAN", "program": "our DFT code", "energy_above_hull_meV_per_atom": 0, "magnetic_order": "none"}, "notes_on_the_results": {"notes": ["The rest of the states lies in shells that aren't named, such as most elements' outer s, or in no orbital, as between the atoms. At the conduction-band bottom it is so large that the named shells are a poor description. Most metals' empty p shells aren't projected on, so their neighbours' counts and shares take in part of that weight."]}, "run_times": {"this_property": ["Our DFT code, r²SCAN single point with density of states (32 atoms, 60 k-points, 480-point k-mesh for the density of states): 66 s on 16 vCPUs (Intel Xeon)."]}}